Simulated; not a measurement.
{"material": "P-3m1 La₂O₂Se(01-11) on P4/nmm SrHCl(001)", "family": "junctions of semiconductors and insulators", "design": {"substrate": "SrHCl", "film": "La2O2Se", "fit": 1}, "method": "One abrupt interface between two stoichiometric slabs in vacuum, at 0 K, with the film strained to the substrate. Indices are on the axes of each space group's standard setting. Each crystal was relaxed beforehand in r²SCAN+rVV10 in VASP. The learned potential PET-MAD ranked its faces and endings, and with D3 chose the arrangement, and but for magnetic metals and some other magnets set the film's thinning and inner displacements and each slab's far face, which DFT holds as they are. r²SCAN+rVV10 in our DFT code (PAW, 480 eV, dipole correction) relaxed up to 6 Å on each side of the interface, and the same atoms of each slab alone, for up to three pairs of endings. The values are those of the pair with the highest work of separation less the cost of its two cuts, which is the potential's less what the bare slabs gain in DFT. Band edges are those of the unstrained bulk crystals in HSE06, plus any spin–orbit shift from r²SCAN in VASP, lined up by the atoms' potentials in each slab's middle, and followed to the interface along any field there.", "check_against_measurements": {"summary": "The valence offsets were compared with published measurements on 103 pairs, whatever face was measured, and the conduction offsets on 40, many of them derived from measured gaps. They were 0.91 and 0.93 eV off (root mean square). Half of the valence offsets were within 0.38 eV, but 19 missed by over 1 eV, and the worst by 3.9 eV. Sorted afterwards, those with a face that is said to be made neutral by a partly filled plane, or with a warning of a field, did no better than predicting no change, and those with a gap of over 6 eV were about 1.2 eV off. The work and the dipole are unchecked. About a fifth of the library was added after this comparison: most of its magnets, ordered alloys and semimetals, every crystal of over 24 atoms, and those with Pr, Nd or a noble gas.", "properties": {"valence offset": {"bar": "missed, with a mean error in a change of 0.92 eV, against a bar of 0.35 and 1.76 for predicting no change", "least_change_taken_as_resolved": "0.95 eV"}, "conduction offset": {"bar": "missed, with a mean error in a change of 0.70 eV, against a bar of 0.35 and 1.42 for predicting no change", "least_change_taken_as_resolved": "0.95 eV"}}}, "warnings": ["Nothing tests how far the two crystals would react in time, or whether this interface could be grown. Other faces, endings or oxygen contents can give very different values."], "substrate": {"formula": "SrHCl", "space_group": "P4/nmm", "lattice_lengths_A": [4.085, 4.085, 6.942], "face": "(001)", "cells_in_the_ending": 1, "outer_planes_before_relaxing": "Cl, Sr at 1.0 Å, H₂ at 2.4 Å", "on_the_relaxed_bare_face": "each element's outermost atom lies at a depth of 0.0 Å for Cl, 1.1 Å for Sr and 2.5 Å for H", "hse06_gap_eV": 5.04, "r2scan_rvv10_gap_without_spin_orbit_coupling_eV": 4.34, "spin_orbit_coupling_included": true, "bare_ionisation_energy_eV": 6.93, "bare_electron_affinity_eV": 1.88}, "film": {"formula": "La2O2Se", "space_group": "P-3m1", "lattice_lengths_A": [4.074, 4.074, 7.153], "face": "(01-11)", "cells_in_the_ending": 1, "outer_planes_before_relaxing": "O, La₂Se at 0.9 Å, O at 1.8 Å", "on_the_relaxed_bare_face": "each element's outermost atom lies at a depth of 0.0 Å for O, 0.5 Å for Se and 0.5 Å for La", "note": "The lattice lengths are the unstrained crystal's, and the bare levels the strained film's.", "hse06_gap_eV": 3.26, "r2scan_rvv10_gap_without_spin_orbit_coupling_eV": 2.71, "spin_orbit_coupling_included": true, "bare_ionisation_energy_eV": 5.14, "bare_electron_affinity_eV": 1.88}, "fit": "2 cells of La₂O₂Se(01-11) on 4 of SrHCl(001), with [2-1-10] along [100], in 66.7 Å² and 132 atoms; the film is strained by +2.4% and +0.3% in the plane and −0.5% along its normal", "values": {"valence_offset_eV": 1.15, "conduction_offset_eV": -0.63, "work_of_separation_J_per_m2": 0.59, "shortest_distance_across_A": 2.91, "interface_dipole_eV": -0.64, "alignment": "straddling (type I), with the lower conduction edge in La₂O₂Se and the higher valence edge in La₂O₂Se"}, "standard_errors": {}, "definitions": {"valence_offset_eV": "The film's valence edge less the substrate's.", "conduction_offset_eV": "The film's conduction edge less the substrate's.", "work_of_separation_J_per_m2": "The energy to part the interface into two relaxed slabs, with the film still strained.", "shortest_distance_across_A": "The shortest distance between an atom of the substrate and one of the film.", "interface_dipole_eV": "How far joining raises the film's levels against the substrate's, from where a common vacuum level puts them."}, "search": ["the learned potential PET-MAD, with D3's dispersion, relaxed 32 placings, and has a work of separation of 0.61 J/m² for this one", "SrHCl ends, before relaxing and in one cell of its face, in Cl, Sr at 1.0 Å, H₂ at 2.4 Å", "La₂O₂Se ends, before relaxing and in one cell of its face, in O, La₂Se at 0.9 Å, O at 1.8 Å"], "other_endings": [], "bonding": "shortest distance across 2.91 Å (O–Sr, the film's atom first); contacts within 1.17 times their covalent radii and 0.7 Å of both atoms' shortest: O–Sr 3.0 per nm² at 2.91 Å, La–Cl 6.0 per nm² at 2.96–3.06 Å, Se–Sr 3.0 per nm² at 3.65 Å", "structure": {"cell_A": [[4.085, 0.0, 0.0], [0.0, 16.338, 0.0], [0.0, 0.0, 51.2]], "symbols": "Cl Sr H H Sr Cl Cl Sr H H Sr Cl Cl Sr H H Sr Cl Cl Sr H H Sr Cl Cl Sr H H Sr Cl Cl Sr H H Sr Cl Cl Sr H H Sr Cl Cl Sr H H Sr Cl Cl Sr H H Sr Cl Cl Sr H H Sr Cl Cl Sr H H Sr Cl Cl Sr H H Sr Cl O La Se La O O La Se La O O La Se La O O La Se La O O La Se La O O La Se La O O La Se La O O La Se La O O La Se La O O La Se La O O La Se La O O La Se La O", "substrate_atoms": 72, "positions_from_the_learned_potential_A": [[2.04, 0.0, 6.74], [0.0, 2.05, 7.85], [0.0, 0.0, 9.25], [2.04, 2.04, 9.25], [2.04, 0.0, 10.65], [0.0, 2.04, 11.7], [2.04, 0.0, 13.76], [0.0, 2.04, 14.79], [0.0, 0.0, 16.2], [2.04, 2.04, 16.2], [2.04, 0.0, 17.61], [0.0, 2.04, 18.64], [2.04, 0.0, 20.7], [4.07, 2.04, 21.75], [3.98, 0.04, 23.14], [2.02, 2.04, 23.18], [1.85, 16.34, 24.61], [4.05, 2.05, 25.58], [2.04, 4.09, 6.74], [0.0, 6.13, 7.85], [0.0, 4.09, 9.25], [2.04, 6.13, 9.25], [2.04, 4.09, 10.65], [0.0, 6.13, 11.7], [2.04, 4.08, 13.76], [0.0, 6.13, 14.79], [0.0, 4.08, 16.2], [2.04, 6.13, 16.2], [2.04, 4.08, 17.61], [0.0, 6.13, 18.64], [2.04, 4.08, 20.7], [0.08, 6.14, 21.78], [0.07, 4.05, 23.13], [2.17, 6.12, 23.11], [2.16, 4.08, 24.55], [0.24, 6.12, 25.27], [2.04, 8.17, 6.74], [0.0, 10.21, 7.85], [0.0, 8.17, 9.25], [2.04, 10.21, 9.25], [2.04, 8.17, 10.65], [0.0, 10.21, 11.7], [2.04, 8.17, 13.76], [0.0, 10.21, 14.79], [0.0, 8.17, 16.2], [2.04, 10.21, 16.2], [2.04, 8.17, 17.61], [0.0, 10.21, 18.64], [2.04, 8.17, 20.7], [0.01, 10.21, 21.76], [0.1, 8.21, 23.14], [2.06, 10.21, 23.18], [2.23, 8.16, 24.61], [0.04, 10.22, 25.58], [2.04, 12.26, 6.74], [0.0, 14.3, 7.85], [0.0, 12.26, 9.25], [2.04, 14.3, 9.25], [2.04, 12.26, 10.65], [0.0, 14.3, 11.7], [2.04, 12.25, 13.76], [0.0, 14.3, 14.79], [0.0, 12.25, 16.2], [2.04, 14.3, 16.2], [2.04, 12.25, 17.61], [0.0, 14.3, 18.64], [2.04, 12.25, 20.7], [4.0, 14.3, 21.78], [4.02, 12.22, 23.14], [1.91, 14.29, 23.11], [1.92, 12.25, 24.55], [3.84, 14.3, 25.27], [3.06, 1.05, 44.46], [1.02, 2.11, 43.96], [1.01, 12.82, 43.98], [3.05, 15.24, 43.58], [1.02, 16.27, 42.82], [1.02, 2.65, 41.64], [3.06, 3.76, 40.91], [3.06, 14.35, 40.7], [1.01, 0.48, 40.52], [3.06, 1.57, 39.82], [3.06, 4.22, 38.51], [3.06, 13.5, 37.74], [1.01, 15.95, 37.59], [3.06, 2.06, 37.44], [1.01, 3.17, 36.67], [3.06, 13.99, 35.36], [1.02, 15.1, 34.59], [3.06, 1.21, 34.44], [1.01, 3.66, 34.29], [1.01, 12.94, 33.52], [1.09, 15.57, 32.22], [3.13, 0.33, 31.52], [1.03, 2.78, 31.3], [1.09, 13.38, 31.14], [3.15, 14.49, 30.42], [3.25, 0.84, 29.17], [1.17, 1.87, 28.4], [2.83, 4.4, 28.02], [3.3, 15.02, 28.1], [1.35, 16.11, 27.35], [1.02, 9.22, 44.46], [3.06, 10.28, 43.96], [3.06, 4.65, 43.98], [1.01, 7.07, 43.58], [3.06, 8.11, 42.82], [3.06, 10.82, 41.64], [1.02, 11.92, 40.91], [1.01, 6.19, 40.7], [3.05, 8.64, 40.52], [1.01, 9.74, 39.82], [1.02, 12.39, 38.51], [1.02, 5.33, 37.74], [3.06, 7.78, 37.59], [1.01, 10.23, 37.44], [3.06, 11.34, 36.67], [1.02, 5.82, 35.36], [3.06, 6.93, 34.59], [1.01, 9.38, 34.44], [3.06, 11.83, 34.29], [3.06, 4.77, 33.52], [3.0, 7.4, 32.22], [0.95, 8.5, 31.51], [3.04, 10.95, 31.3], [2.98, 5.21, 31.14], [0.93, 6.32, 30.42], [0.83, 9.01, 29.17], [2.91, 10.04, 28.4], [1.24, 12.57, 28.03], [0.77, 6.84, 28.1], [2.73, 7.93, 27.35]], "relaxed_positions_A": [[2.04, 0.0, 6.74], [0.0, 2.05, 7.85], [0.0, 0.0, 9.25], [2.04, 2.04, 9.25], [2.04, 0.0, 10.65], [0.0, 2.04, 11.7], [2.04, 0.0, 13.76], [0.0, 2.04, 14.79], [0.0, 0.0, 16.2], [2.04, 2.04, 16.2], [2.04, 0.0, 17.61], [0.0, 2.04, 18.64], [2.04, 0.0, 20.7], [4.07, 2.04, 21.72], [3.98, 0.04, 23.13], [2.02, 2.04, 23.17], [1.85, 16.34, 24.56], [4.02, 2.03, 25.62], [2.04, 4.09, 6.74], [0.0, 6.13, 7.85], [0.0, 4.09, 9.25], [2.04, 6.13, 9.25], [2.04, 4.09, 10.65], [0.0, 6.13, 11.7], [2.04, 4.08, 13.76], [0.0, 6.13, 14.79], [0.0, 4.08, 16.2], [2.04, 6.13, 16.2], [2.04, 4.08, 17.61], [0.0, 6.13, 18.64], [2.04, 4.08, 20.7], [0.08, 6.13, 21.74], [0.07, 4.05, 23.13], [2.17, 6.13, 23.1], [2.15, 4.09, 24.52], [0.24, 6.13, 25.3], [2.04, 8.17, 6.74], [0.0, 10.21, 7.85], [0.0, 8.17, 9.25], [2.04, 10.21, 9.25], [2.04, 8.17, 10.65], [0.0, 10.21, 11.7], [2.04, 8.17, 13.76], [0.0, 10.21, 14.79], [0.0, 8.17, 16.2], [2.04, 10.21, 16.2], [2.04, 8.17, 17.61], [0.0, 10.21, 18.64], [2.04, 8.17, 20.7], [0.01, 10.21, 21.72], [0.11, 8.21, 23.13], [2.07, 10.21, 23.17], [2.23, 8.17, 24.56], [0.07, 10.2, 25.62], [2.04, 12.26, 6.74], [0.0, 14.3, 7.85], [0.0, 12.26, 9.25], [2.04, 14.3, 9.25], [2.04, 12.26, 10.65], [0.0, 14.3, 11.7], [2.04, 12.25, 13.76], [0.0, 14.3, 14.79], [0.0, 12.25, 16.2], [2.04, 14.3, 16.2], [2.04, 12.25, 17.61], [0.0, 14.3, 18.64], [2.04, 12.25, 20.7], [4.0, 14.3, 21.74], [4.02, 12.22, 23.13], [1.91, 14.3, 23.1], [1.93, 12.26, 24.52], [3.84, 14.3, 25.3], [3.06, 1.0, 44.52], [1.02, 2.07, 44.02], [1.02, 12.77, 44.04], [3.06, 15.2, 43.64], [1.02, 16.23, 42.88], [1.02, 2.61, 41.7], [3.06, 3.71, 40.97], [3.06, 14.31, 40.76], [1.01, 0.43, 40.58], [3.06, 1.53, 39.88], [3.06, 4.18, 38.56], [3.06, 13.45, 37.8], [1.02, 15.91, 37.64], [3.06, 2.02, 37.5], [1.01, 3.12, 36.73], [3.06, 13.94, 35.42], [1.02, 15.05, 34.65], [3.06, 1.17, 34.5], [1.01, 3.61, 34.35], [1.01, 12.89, 33.58], [1.08, 15.55, 32.28], [3.12, 0.33, 31.55], [1.03, 2.77, 31.36], [1.08, 13.37, 31.18], [3.14, 14.48, 30.46], [3.24, 0.86, 29.21], [1.15, 1.89, 28.42], [2.87, 4.4, 28.09], [3.28, 15.03, 28.11], [1.32, 16.11, 27.42], [1.02, 9.17, 44.52], [3.06, 10.24, 44.02], [3.06, 4.61, 44.04], [1.01, 7.03, 43.64], [3.06, 8.06, 42.88], [3.06, 10.77, 41.7], [1.02, 11.88, 40.97], [1.01, 6.14, 40.76], [3.06, 8.6, 40.58], [1.01, 9.69, 39.88], [1.02, 12.34, 38.56], [1.02, 5.28, 37.8], [3.06, 7.74, 37.64], [1.01, 10.18, 37.5], [3.06, 11.29, 36.73], [1.02, 5.77, 35.42], [3.06, 6.88, 34.65], [1.02, 9.34, 34.5], [3.06, 11.78, 34.35], [3.06, 4.72, 33.58], [3.0, 7.38, 32.28], [0.95, 8.49, 31.55], [3.04, 10.94, 31.35], [2.99, 5.2, 31.18], [0.94, 6.31, 30.46], [0.84, 9.02, 29.21], [2.93, 10.06, 28.42], [1.21, 12.57, 28.09], [0.8, 6.86, 28.11], [2.76, 7.94, 27.41]], "largest_force_eV_per_A": 0.024}, "run_times": ["structure search with the learned potential PET-MAD and D3 (132 atoms): 137 s on 16 vCPUs (Intel Xeon).", "r²SCAN+rVV10 potentials and edges of a bulk crystal in our DFT code, 2 runs (5 to 6 atoms): 5 to 6 s each on 16 vCPUs (AMD EPYC).", "HSE06 band edges of a bulk crystal in our DFT code, 2 runs (5 to 6 atoms): 7 to 14 s each on 16 vCPUs (AMD EPYC, Intel Xeon).", "r²SCAN+rVV10 relaxation of a slab in our DFT code, 3 runs (60 to 132 atoms): 59 to 303 s each on 16 vCPUs (AMD EPYC, Intel Xeon).", "r²SCAN+rVV10 single point of a slab in our DFT code, 3 runs (60 to 132 atoms): 18 to 107 s each on 16 vCPUs (AMD EPYC, Intel Xeon)."]}